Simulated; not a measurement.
{"formula": "LuBiO4", "space_group": "I4_1/a", "property": "orbital make-up of the electronic states", "method": {"name": "r²SCAN, with Löwdin's projections of the states", "program": "our DFT code", "known_error": "In our tests on 61 crystals, our DFT code and VASP agreed within 0.05 eV on a centre and 1 point on a share nine times in ten, but another choice of orbitals often changes a share by 10 to 60% of itself, and typically moves a centre by 0.1 eV, or by 0.3 for an early metal's d and 0.7 for a metal's p."}, "notes": ["Our DFT code projects the states on free atoms' orbitals, made orthogonal by Löwdin's method, and our own script averages over energy, so counts and shares are approximate.", "A shell's centre is the mean energy of the middle 80% of its filled states, over all its element's atoms, and its marks are the means around their 10% and 90% points. Its count includes its share of the bonds, so a formally empty shell has one too.", "What a shell has below the lowest energy that is counted, as in the 2s bands of N, O and F, is left out, so its count can be short.", "Energies are from the valence-band top, and states are counted down to −12 eV, or −17 for Bi 6s. A shell may have gaps between its marks, so its centre is a mean and needn't be a level. Weight in a distant band can pull a mark far out, and the centre too.", "The shares of the highest filled and the lowest empty state are means over any states that are degenerate with them. Those within 0.3 eV can differ, since a flatter band nearby can outweigh that state.", "The rest of the states lies in shells that aren't named, such as most elements' outer s, or in no orbital, as between the atoms. Most metals' empty p shells aren't projected on, so their neighbours' counts and shares take in part of that weight.", "The d shell of Lu is wide enough to take in part of the neighbours' states, so its weight in the filled states can be too high.", "r²SCAN puts Lu's filled 4f levels too high, so their centre is too shallow, and their share of the highest filled states can be too high.", "These states are calculated without spin–orbit coupling, which would split Bi 6p and Lu 4f.", "The remaining notes are on the crystal's structure and ground state.", "The gap in r²SCAN is typically 20 to 30% too narrow, by our tests."], "caution": "The crystal's structure or ground state is in some doubt; see the notes after the results.", "structure": {"origin_choice": 2, "cell": {"a": 5.263, "c": 11.012}, "sites": [["Lu", "4a", 0, 0.25, 0.125], ["Bi", "4b", 0, 0.25, 0.625], ["O", "16f", 0.2045, -0.01, 0.7208]], "relaxed_in": "r²SCAN", "starting_structure": "a guess, made by putting other elements into a known structure and scaling its cell"}, "values": {"filled_shells": {"Lu 5d": {"electrons_per_atom": 1.1, "centre_eV": -2.57, "lower_mark_eV": -4.9, "upper_mark_eV": -0.8}, "Lu 4f": {"electrons_per_atom": 14.0, "centre_eV": -1.49, "lower_mark_eV": -1.9, "upper_mark_eV": -1.0}, "Bi 6s": {"electrons_per_atom": 1.0, "centre_eV": -8.48, "lower_mark_eV": -9.0, "upper_mark_eV": -6.8}, "Bi 6p": {"electrons_per_atom": 1.1, "centre_eV": -3.79, "lower_mark_eV": -4.6, "upper_mark_eV": -2.0}, "O 2p": {"electrons_per_atom": 4.9, "centre_eV": -1.96, "lower_mark_eV": -4.5, "upper_mark_eV": -0.4}}, "shares_within_0.3_eV_of_the_valence_band_top_percent": {"O 2p": 87, "Lu 4f": 10, "Lu 5d": 1, "the rest": 2}, "shares_within_0.3_eV_of_the_conduction_band_bottom_percent": {"O 2p": 54, "Bi 6s": 23, "Lu 4f": 1, "Lu 5d": 1, "the rest": 21}, "shares_of_the_highest_filled_state_percent": {"O 2p": 81, "Lu 4f": 15, "Lu 5d": 2, "the rest": 1}, "shares_of_the_lowest_empty_state_percent": {"O 2p": 50, "Bi 6s": 23, "Lu 4f": 1, "the rest": 26}}, "ground_state": {"method": "r²SCAN", "program": "our DFT code", "energy_above_hull_meV_per_atom": 7, "magnetic_order": "none"}, "notes_on_the_results": {"notes": ["The remaining notes are on the crystal's structure and ground state.", "The crystal's relaxation moved far from the starting structure.", "The crystal lies 7 meV per atom above another structure of this formula, one built by analogy with a form of LuNbO₄, in space group P2/c."]}, "run_times": {"this_property": ["Our DFT code, r²SCAN single point with density of states (12 atoms, 6×6×6 k-mesh, 12×12×12 k-mesh for the density of states): 19 s on 16 vCPUs (AMD EPYC)."]}}